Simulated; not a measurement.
{"material": "R3m ZrCl₂(0001) on Fd-3m ZnCr₂O₄(111)", "family": "junctions of semiconductors and insulators", "design": {"substrate": "ZnCr2O4", "film": "ZrCl2", "fit": 1}, "method": "One abrupt interface between two stoichiometric slabs in vacuum, at 0 K, with the film strained to the substrate. Indices are on the axes of each space group's standard setting. Each crystal was relaxed beforehand in r²SCAN+rVV10 in VASP. The learned potential PET-MAD ranked its faces and endings, and with D3 chose the arrangement, and but for magnetic metals and some other magnets set the film's thinning and inner displacements and each slab's far face, which DFT holds as they are. r²SCAN+rVV10 in our DFT code (PAW, 480 eV, dipole correction) relaxed up to 6 Å on each side of the interface, and the same atoms of each slab alone, for up to three pairs of endings. The values are those of the pair with the highest work of separation less the cost of its two cuts, which is the potential's less what the bare slabs gain in DFT. Band edges are those of the unstrained bulk crystals in HSE06, plus any spin–orbit shift from r²SCAN in VASP, lined up by the atoms' potentials in each slab's middle, and followed to the interface along any field there.", "check_against_measurements": {"summary": "The valence offsets were compared with published measurements on 103 pairs, whatever face was measured, and the conduction offsets on 40, many of them derived from measured gaps. They were 0.91 and 0.93 eV off (root mean square). Half of the valence offsets were within 0.38 eV, but 19 missed by over 1 eV, and the worst by 3.9 eV. Sorted afterwards, those with a face that is said to be made neutral by a partly filled plane, or with a warning of a field, did no better than predicting no change, and those with a gap of over 6 eV were about 1.2 eV off. The work and the dipole are unchecked. About a fifth of the library was added after this comparison: most of its magnets, ordered alloys and semimetals, every crystal of over 24 atoms, and those with Pr, Nd or a noble gas.", "properties": {"valence offset": {"bar": "missed, with a mean error in a change of 0.92 eV, against a bar of 0.35 and 1.76 for predicting no change", "least_change_taken_as_resolved": "0.95 eV"}, "conduction offset": {"bar": "missed, with a mean error in a change of 0.70 eV, against a bar of 0.35 and 1.42 for predicting no change", "least_change_taken_as_resolved": "0.95 eV"}}}, "known_limit": "Our DFT code often warns that a k-mesh, which is shifted off Γ, lacks the crystal's symmetry. For 107 bulk crystals with that warning, the HSE06 gaps were within 0.1 eV of VASP's. Its effect on the slabs is untested.", "warnings": ["HSE06 can miss a magnet's gap by over 1 eV. It makes those of iron(III)'s and chromium(III)'s oxides too wide, and those of manganese(II)'s compounds too narrow.", "Nothing tests how far the two crystals would react in time, or whether this interface could be grown. Other faces, endings or oxygen contents can give very different values."], "caution": "Some of these results are doubtful; see the notes after them.", "substrate": {"formula": "ZnCr2O4", "space_group": "Fd-3m", "lattice_lengths_A": [8.343, 8.343, 8.243], "face": "(111)", "cells_in_the_ending": 2, "outer_planes_before_relaxing": "O, Cr at 1.2 Å, Zn₂ at 1.8 Å, O₇ at 2.5 Å", "on_the_relaxed_bare_face": "each element's outermost atom lies at a depth of 0.0 Å for O, 1.1 Å for Cr and 1.3 Å for Zn", "space_group_note": "The group is that without the spins. The cell was relaxed in a magnetic order of lower symmetry.", "hse06_gap_eV": 4.26, "r2scan_rvv10_gap_without_spin_orbit_coupling_eV": 2.34, "spin_orbit_coupling_included": false, "bare_ionisation_energy_eV": 7.04, "bare_electron_affinity_eV": 2.78}, "film": {"formula": "ZrCl2", "space_group": "R3m", "lattice_lengths_A": [3.389, 3.389, 19.423], "face": "(0001)", "cells_in_the_ending": 1, "outer_planes_before_relaxing": "Cl, Zr at 1.7 Å", "on_the_relaxed_bare_face": "each element's outermost atom lies at a depth of 0.0 Å for Cl and 1.7 Å for Zr", "note": "The lattice lengths are the unstrained crystal's, and the bare levels the strained film's.", "hse06_gap_eV": 1.37, "r2scan_rvv10_gap_without_spin_orbit_coupling_eV": 1.02, "spin_orbit_coupling_included": true, "bare_ionisation_energy_eV": 4.36, "bare_electron_affinity_eV": 3.0}, "fit": "6 cells of ZrCl₂(0001) on 2 of ZnCr₂O₄(111), with [10-10] along [10-1], in 59.8 Å² and 184 atoms; the film is strained by +0.5% and −0.3% in the plane and +0.2% along its normal", "values": {"valence_offset_eV": 2.39, "conduction_offset_eV": -0.5, "work_of_separation_J_per_m2": 0.18, "shortest_distance_across_A": 2.86, "interface_dipole_eV": -0.28, "alignment": "straddling (type I), with the lower conduction edge in ZrCl₂ and the higher valence edge in ZrCl₂"}, "standard_errors": {"valence_offset_eV": 0.08, "conduction_offset_eV": 0.08, "interface_dipole_eV": 0.02}, "definitions": {"valence_offset_eV": "The film's valence edge less the substrate's.", "conduction_offset_eV": "The film's conduction edge less the substrate's.", "work_of_separation_J_per_m2": "The energy to part the interface into two relaxed slabs, with the film still strained.", "shortest_distance_across_A": "The shortest distance between an atom of the substrate and one of the film.", "interface_dipole_eV": "How far joining raises the film's levels against the substrate's, from where a common vacuum level puts them.", "standard_errors": "Rough allowances for tied endings, a field in a slab, charge in r²SCAN's bands or a semimetal's gap on the k-mesh. They aren't statistical, and leave out the method's own error."}, "search": ["the learned potential PET-MAD, with D3's dispersion, relaxed 32 placings of 2 pairs of endings, and has a work of separation of 0.23 J/m² for this one", "ZnCr₂O₄(111) is made neutral by a partly filled outer plane, and ends, before relaxing and in 2 cells of its face, in O, Cr at 1.2 Å, Zn₂ at 1.8 Å, O₇ at 2.5 Å", "ZrCl₂ ends, before relaxing and in one cell of its face, in Cl, Zr at 1.7 Å", "the potential has no spin, and was given Ga in place of Cr"], "other_endings": ["in the same DFT with ZnCr₂O₄ ending in O, Cr at 1.3 Å, Zn₂ at 1.9 Å, O₇ at 2.5 Å, which ranks 0.04 J/m² behind: valence offset +2.24 eV, conduction offset −0.65 eV, dipole −0.25 eV and work of separation 0.19 J/m², with a bare ionisation energy of 6.85 eV for ZnCr₂O₄ and Cl–O nearest across (its joined cell's furthest atom, of O, moved 2.34 Å; less sure, for a rearranged joined cell and a rearranged bare slab)", "another pair of endings ties with the first, in this ranking or in the potential's alone, so its values could have come first"], "bonding": "shortest distance across 2.86 Å (Cl–O, the film's atom first); contacts within 1.17 times their covalent radii and 0.7 Å of both atoms' shortest: none", "magnetism": ["bulk ZnCr₂O₄ is antiferromagnetic, with 2.8 µB on Cr, which came lowest from 2 collinear starts in VASP's r²SCAN before it was relaxed, by 16 meV for each magnetic atom; longer and non-collinear orders weren't tried, and the real crystal's may differ", "in our DFT code's spheres, which differ from VASP's, its magnetic atoms nearest the interface have 2.1 µB on Cr, against 2.1 µB on Cr at the bare face; inside the slab they have 2.4 µB on Cr", "ZnCr₂O₄'s cells are counted as magnetic ones, and its slab's moments needn't cancel", "ZnCr₂O₄'s edges leave out spin–orbit coupling", "with spins started as in the bulk, the joined cell has 0.0 µB, and its parts 0.0"], "moments_of_the_structures_atoms_bohr_magnetons": [0.04, -2.14, -0.01, 0.0, -0.02, -0.05, -0.0, 0.02, 0.01, 0.01, 0.0, 2.3, 2.36, -2.36, 2.32, 2.27, -2.22, 0.0, -0.0, 0.01, 0.01, -0.0, -0.01, -0.0, -0.02, -0.0, -0.0, -2.39, -2.37, -0.0, -0.0, -0.01, -0.01, -0.01, -0.01, 0.01, 0.01, 0.01, 0.01, 2.4, 2.4, -2.4, 2.4, 2.4, -2.4, 0.01, 0.01, 0.01, 0.01, -0.01, -0.01, -0.01, -0.01, -0.0, -0.0, -2.4, -2.4, -0.0, 0.0, -0.01, -0.01, -0.01, -0.01, 0.01, 0.01, 0.01, 0.01, 2.4, 2.4, -2.4, 2.4, 2.4, -2.4, 0.01, 0.01, 0.01, 0.01, -0.01, -0.01, -0.01, -0.01, -0.0, -0.0, -2.38, -2.39, -0.0, -0.0, 0.0, -0.01, -0.01, -0.02, 0.01, 0.01, 0.0, 0.01, 2.36, 2.28, -2.25, 2.36, 2.36, -2.38, 0.01, 0.01, 0.01, -0.01, -0.01, -0.01, 0.01, 0.0, -0.01, -2.14, 0.05, 0.0, -0.0, 0.0, 0.0, -0.0, 0.0, -0.0, -0.0, 0.0, 0.0, 0.0, 0.0, 0.0, 0.0, 0.0, 0.0, 0.0, 0.0, -0.0, 0.0, 0.0, -0.0, -0.0, 0.0, -0.0, 0.0, 0.0, 0.0, 0.0, -0.0, 0.0, -0.0, 0.0, -0.0, -0.0, 0.0, -0.0, -0.0, 0.0, 0.0, -0.0, 0.0, 0.0, 0.0, -0.0, 0.0, 0.0, 0.0, 0.0, -0.0, 0.0, 0.0, -0.0, 0.0, 0.0, 0.0, -0.0, -0.0, -0.0, -0.0, -0.0, 0.0, -0.0, 0.0, -0.0, 0.0, 0.0, -0.0, -0.0, 0.0, 0.0, -0.0], "structure": {"cell_A": [[5.864, 0.0, 0.0], [-0.07, 10.197, 0.0], [0.0, 0.0, 60.48]], "symbols": "O Cr Zn Zn O O O O O O O Cr Cr Cr Cr Cr Cr O O O O O O O O Zn Zn Cr Cr Zn Zn O O O O O O O O Cr Cr Cr Cr Cr Cr O O O O O O O O Zn Zn Cr Cr Zn Zn O O O O O O O O Cr Cr Cr Cr Cr Cr O O O O O O O O Zn Zn Cr Cr Zn Zn O O O O O O O O Cr Cr Cr Cr Cr Cr O O O O O O O Zn Zn Cr O Cl Zr Cl Cl Zr Cl Cl Zr Cl Cl Zr Cl Cl Zr Cl Cl Zr Cl Cl Zr Cl Cl Zr Cl Cl Zr Cl Cl Zr Cl Cl Zr Cl Cl Zr Cl Cl Zr Cl Cl Zr Cl Cl Zr Cl Cl Zr Cl Cl Zr Cl Cl Zr Cl Cl Zr Cl Cl Zr Cl Cl Zr Cl Cl Zr Cl Cl Zr Cl Cl Zr Cl", "substrate_atoms": 112, "positions_from_the_learned_potential_A": [[0.06, 9.35, 6.98], [4.68, 9.46, 8.23], [1.47, 9.62, 8.16], [4.53, 6.02, 9.16], [4.5, 7.9, 9.41], [3.11, 10.09, 9.01], [0.24, 5.1, 9.49], [0.04, 0.06, 9.57], [2.95, 5.1, 9.48], [1.54, 7.86, 9.53], [4.55, 2.71, 9.63], [1.59, 6.08, 10.36], [0.09, 8.62, 10.65], [3.0, 8.61, 10.54], [4.62, 1.05, 10.58], [3.17, 3.62, 10.62], [0.03, 3.64, 10.65], [4.4, 9.5, 11.57], [1.6, 4.24, 11.55], [0.22, 6.99, 11.71], [3.19, 1.89, 11.67], [1.57, 9.31, 11.76], [2.88, 6.98, 11.69], [4.51, 4.25, 11.87], [0.03, 1.94, 11.77], [4.48, 6.14, 12.41], [1.62, 0.97, 12.37], [1.56, 7.72, 12.96], [4.51, 2.63, 13.01], [4.46, 9.43, 13.56], [1.57, 4.32, 13.54], [1.53, 6.17, 14.23], [0.19, 8.48, 14.23], [4.5, 1.08, 14.23], [3.16, 3.38, 14.23], [2.88, 8.5, 14.26], [-0.02, 3.4, 14.26], [4.47, 6.01, 14.34], [1.57, 0.91, 14.34], [4.49, 4.32, 15.38], [3.0, 6.87, 15.38], [0.07, 6.87, 15.38], [1.52, 9.42, 15.38], [0.11, 1.77, 15.38], [3.04, 1.77, 15.38], [1.54, 7.72, 16.43], [4.5, 2.62, 16.43], [3.12, 5.23, 16.51], [0.23, 0.13, 16.51], [4.47, 7.56, 16.54], [5.81, 5.25, 16.54], [1.57, 2.46, 16.54], [2.91, 0.15, 16.54], [1.54, 4.31, 17.18], [4.43, 9.41, 17.18], [4.45, 6.0, 17.78], [1.55, 0.9, 17.78], [1.5, 7.7, 18.38], [4.47, 2.6, 18.38], [4.43, 4.45, 19.02], [3.09, 6.75, 19.02], [1.46, 9.55, 19.02], [0.19, 1.66, 19.02], [5.78, 6.77, 19.05], [2.88, 1.68, 19.05], [1.5, 4.29, 19.14], [4.4, 9.38, 19.14], [1.52, 2.59, 20.18], [0.04, 5.14, 20.18], [2.97, 5.14, 20.18], [4.42, 7.69, 20.18], [3.0, 0.04, 20.18], [0.07, 0.04, 20.18], [4.43, 5.99, 21.22], [1.54, 0.89, 21.22], [0.16, 3.5, 21.31], [3.05, 8.6, 21.31], [1.5, 5.83, 21.34], [2.84, 3.52, 21.34], [4.47, 0.73, 21.34], [5.74, 8.62, 21.34], [4.43, 2.59, 22.01], [1.46, 7.68, 21.98], [1.49, 4.27, 22.55], [4.4, 9.39, 22.59], [4.45, 5.94, 23.18], [1.51, 0.77, 23.14], [1.5, 2.66, 23.71], [0.16, 5.02, 23.89], [4.4, 7.79, 23.81], [3.05, 10.12, 23.84], [2.87, 4.97, 23.81], [5.7, 10.14, 23.89], [4.45, 2.67, 24.03], [1.38, 7.6, 23.99], [4.45, 0.84, 25.19], [2.87, 3.27, 24.92], [0.15, 3.29, 24.95], [1.59, 5.85, 24.96], [-0.04, 8.5, 25.0], [2.91, 8.49, 24.89], [1.53, 4.21, 25.94], [4.35, 9.26, 26.03], [3.09, 1.81, 26.08], [0.05, 7.04, 26.59], [5.79, 1.82, 26.1], [1.46, 9.22, 26.13], [2.8, 6.87, 26.01], [1.51, 0.9, 26.39], [4.28, 7.57, 27.38], [1.62, 7.68, 27.3], [2.85, 7.82, 28.57], [3.85, 2.66, 53.5], [1.89, 2.66, 51.78], [3.85, 2.66, 50.07], [1.9, 2.66, 47.05], [2.86, 4.37, 45.33], [4.81, 4.36, 43.62], [2.86, 4.36, 40.56], [3.85, 2.67, 38.85], [2.86, 4.36, 37.13], [3.84, 2.68, 34.1], [1.89, 2.68, 32.38], [3.85, 2.68, 30.66], [3.8, 9.46, 53.5], [1.85, 9.46, 51.78], [3.8, 9.46, 50.07], [1.85, 9.46, 47.05], [2.88, 0.97, 45.33], [4.84, 0.96, 43.62], [2.88, 0.96, 40.56], [3.8, 9.47, 38.85], [2.88, 0.96, 37.13], [3.79, 9.49, 34.12], [1.84, 9.48, 32.39], [3.8, 9.49, 30.71], [0.93, 0.96, 53.5], [4.84, 0.96, 51.78], [0.93, 0.96, 50.07], [4.84, 0.96, 47.05], [5.8, 2.67, 45.33], [1.89, 2.66, 43.62], [5.8, 2.66, 40.56], [0.93, 0.97, 38.85], [5.8, 2.66, 37.13], [0.93, 0.99, 34.11], [4.84, 0.99, 32.39], [0.93, 0.97, 30.65], [3.83, 6.06, 53.5], [1.87, 6.06, 51.78], [3.83, 6.06, 50.07], [1.87, 6.06, 47.05], [2.83, 7.77, 45.33], [4.79, 7.76, 43.62], [2.84, 7.76, 40.56], [3.82, 6.07, 38.85], [2.84, 7.76, 37.13], [3.81, 6.07, 34.11], [1.86, 6.09, 32.39], [3.83, 6.07, 30.7], [0.88, 7.76, 53.5], [4.79, 7.76, 51.78], [0.88, 7.76, 50.07], [4.79, 7.76, 47.05], [5.75, 9.47, 45.33], [1.85, 9.46, 43.62], [5.76, 9.46, 40.56], [0.88, 7.77, 38.85], [5.76, 9.46, 37.13], [0.87, 7.78, 34.12], [4.77, 7.79, 32.4], [0.85, 7.78, 30.7], [0.91, 4.36, 53.5], [4.81, 4.36, 51.78], [0.91, 4.36, 50.07], [4.82, 4.36, 47.05], [5.78, 6.07, 45.33], [1.87, 6.06, 43.62], [5.78, 6.06, 40.56], [0.9, 4.37, 38.85], [5.78, 6.06, 37.13], [0.9, 4.38, 34.1], [4.81, 4.38, 32.39], [0.9, 4.38, 30.66]], "relaxed_positions_A": [[0.06, 9.35, 6.98], [4.68, 9.46, 8.23], [1.47, 9.62, 8.16], [4.53, 6.02, 9.16], [4.5, 7.9, 9.41], [3.11, 10.09, 9.01], [0.24, 5.1, 9.49], [0.04, 0.06, 9.57], [2.95, 5.1, 9.48], [1.54, 7.86, 9.53], [4.55, 2.71, 9.63], [1.59, 6.08, 10.36], [0.09, 8.62, 10.65], [3.0, 8.61, 10.54], [4.62, 1.05, 10.58], [3.17, 3.62, 10.62], [0.03, 3.64, 10.65], [4.4, 9.5, 11.57], [1.6, 4.24, 11.55], [0.22, 6.99, 11.71], [3.19, 1.89, 11.67], [1.57, 9.31, 11.76], [2.88, 6.98, 11.69], [4.51, 4.25, 11.87], [0.03, 1.94, 11.77], [4.48, 6.14, 12.41], [1.62, 0.97, 12.37], [1.56, 7.72, 12.96], [4.51, 2.63, 13.01], [4.46, 9.43, 13.56], [1.57, 4.32, 13.54], [1.53, 6.17, 14.23], [0.19, 8.48, 14.23], [4.5, 1.08, 14.23], [3.16, 3.38, 14.23], [2.88, 8.5, 14.26], [-0.02, 3.4, 14.26], [4.47, 6.01, 14.34], [1.57, 0.91, 14.34], [4.49, 4.32, 15.38], [3.0, 6.87, 15.38], [0.07, 6.87, 15.38], [1.52, 9.42, 15.38], [0.11, 1.77, 15.38], [3.04, 1.77, 15.38], [1.54, 7.72, 16.43], [4.5, 2.62, 16.43], [3.12, 5.23, 16.51], [0.23, 0.13, 16.51], [4.47, 7.56, 16.54], [5.81, 5.25, 16.54], [1.57, 2.46, 16.54], [2.91, 0.15, 16.54], [1.54, 4.31, 17.18], [4.43, 9.41, 17.18], [4.45, 6.0, 17.78], [1.55, 0.9, 17.78], [1.5, 7.7, 18.38], [4.47, 2.6, 18.38], [4.43, 4.45, 19.02], [3.09, 6.75, 19.02], [1.46, 9.55, 19.02], [0.19, 1.66, 19.02], [5.78, 6.77, 19.05], [2.88, 1.68, 19.05], [1.5, 4.29, 19.14], [4.4, 9.38, 19.14], [1.52, 2.59, 20.18], [0.04, 5.14, 20.18], [2.97, 5.14, 20.18], [4.42, 7.69, 20.18], [3.0, 0.04, 20.18], [0.07, 0.04, 20.18], [4.43, 5.99, 21.22], [1.54, 0.89, 21.22], [0.16, 3.5, 21.31], [3.05, 8.6, 21.31], [1.5, 5.83, 21.34], [2.84, 3.52, 21.34], [4.47, 0.73, 21.34], [5.74, 8.62, 21.34], [4.43, 2.58, 22.02], [1.46, 7.67, 21.98], [1.47, 4.29, 22.57], [4.39, 9.37, 22.58], [4.39, 5.93, 23.19], [1.5, 0.79, 23.15], [1.45, 2.68, 23.75], [0.1, 4.97, 23.84], [4.38, 7.8, 23.79], [3.03, 10.12, 23.82], [2.79, 5.01, 23.86], [5.71, 10.12, 23.86], [4.4, 2.56, 23.99], [1.42, 7.61, 23.93], [4.42, 0.84, 25.07], [2.82, 3.3, 24.95], [0.1, 3.29, 24.97], [1.43, 5.89, 25.0], [-0.02, 8.48, 24.97], [2.92, 8.48, 24.91], [1.46, 4.21, 25.96], [4.38, 9.25, 25.99], [3.05, 1.79, 26.05], [0.13, 6.93, 26.24], [5.78, 1.77, 26.08], [1.46, 9.16, 26.17], [2.81, 6.85, 26.01], [1.49, 0.85, 26.43], [4.44, 7.41, 27.2], [1.73, 7.64, 27.35], [3.1, 7.71, 28.44], [3.87, 2.66, 53.44], [1.92, 2.67, 51.73], [3.87, 2.66, 50.01], [1.92, 2.67, 46.99], [2.88, 4.37, 45.28], [4.84, 4.37, 43.57], [2.88, 4.37, 40.51], [3.87, 2.67, 38.79], [2.88, 4.37, 37.08], [3.91, 2.66, 34.01], [1.95, 2.67, 32.29], [3.91, 2.67, 30.58], [3.83, 9.46, 53.44], [1.87, 9.46, 51.73], [3.82, 9.46, 50.01], [1.87, 9.46, 46.99], [2.9, 0.97, 45.28], [4.86, 0.97, 43.57], [2.91, 0.97, 40.51], [3.82, 9.47, 38.79], [2.91, 0.97, 37.08], [3.86, 9.47, 34.01], [1.91, 9.47, 32.29], [3.87, 9.48, 30.61], [0.95, 0.96, 53.44], [4.86, 0.97, 51.73], [0.95, 0.96, 50.01], [4.86, 0.97, 46.99], [5.82, 2.67, 45.28], [1.92, 2.67, 43.57], [5.83, 2.67, 40.51], [0.95, 0.97, 38.79], [5.83, 2.67, 37.08], [0.99, 0.96, 34.0], [4.9, 0.97, 32.3], [0.99, 0.97, 30.56], [3.85, 6.06, 53.44], [1.89, 6.07, 51.73], [3.85, 6.06, 50.01], [1.89, 6.07, 46.99], [2.86, 7.77, 45.28], [4.81, 7.77, 43.57], [2.86, 7.76, 40.51], [3.85, 6.07, 38.79], [2.86, 7.77, 37.08], [3.88, 6.06, 34.01], [1.93, 6.07, 32.29], [3.9, 6.04, 30.62], [0.91, 7.76, 53.44], [4.81, 7.77, 51.73], [0.9, 7.76, 50.01], [4.81, 7.76, 46.99], [5.78, 9.47, 45.28], [1.87, 9.47, 43.57], [5.78, 9.46, 40.51], [0.9, 7.77, 38.79], [5.78, 9.47, 37.08], [0.94, 7.77, 34.0], [4.84, 7.77, 32.3], [0.91, 7.76, 30.56], [0.93, 4.36, 53.44], [4.84, 4.37, 51.73], [0.93, 4.36, 50.01], [4.84, 4.37, 46.99], [5.8, 6.07, 45.28], [1.89, 6.07, 43.57], [5.8, 6.07, 40.51], [0.92, 4.37, 38.79], [5.8, 6.07, 37.08], [0.97, 4.36, 34.01], [4.88, 4.36, 32.3], [0.97, 4.37, 30.58]], "largest_force_eV_per_A": 0.046}, "notes_on_the_results": {"warnings": ["Alone, the slab of ZnCr₂O₄ has states deep in its gap, as a face that isn't fully reconstructed does. Its bare levels, the dipole and the work may therefore be far from a real surface's, and so may the line-up where the crystals hardly bond.", "The joined cell has rearranged, moving an atom of O in ZnCr₂O₄ by 2.3 Å, and another search could end elsewhere.", "Alone, the slab of ZnCr₂O₄ has rearranged, moving an atom of O by 2.3 Å, much as in the joined cell. Its bare levels are that slab's, and the work is measured against it."]}, "run_times": ["structure search with the learned potential PET-MAD and D3 (184 atoms): 624 s on 16 vCPUs (AMD EPYC).", "r²SCAN+rVV10 potentials and edges of a bulk crystal in our DFT code, 2 runs (3 to 14 atoms): 5 to 23 s each on 16 vCPUs (AMD EPYC).", "HSE06 band edges of a bulk crystal in our DFT code, 2 runs (3 to 14 atoms): 15 to 87 s each on 16 vCPUs (AMD EPYC, Intel Xeon).", "r²SCAN+rVV10 relaxation of a slab in our DFT code, 2 runs (184 atoms): 1,536 to 1,611 s each on 60 vCPUs (AMD EPYC, Intel Xeon).", "r²SCAN+rVV10 single point of a slab in our DFT code, 2 runs (184 atoms): 288 to 301 s each on 60 vCPUs (Intel Xeon).", "r²SCAN+rVV10 relaxation of a slab in our DFT code, 3 runs (72 to 112 atoms): 32 to 784 s each on 16 vCPUs (AMD EPYC).", "r²SCAN+rVV10 single point of a slab in our DFT code, 3 runs (72 to 112 atoms): 22 to 192 s each on 16 vCPUs (AMD EPYC, Intel Xeon)."]}